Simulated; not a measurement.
{"formula": "Y2MnO2Se2", "space_group": "Cmc2_1", "property": "effective masses", "method": {"name": "r²SCAN without spin–orbit coupling or phonons, as the bare bands' conductivity masses, averaged over each edge's carriers at 300 K", "program": "The DFT code and BoltzTraP2 26.3.1"}, "notes": ["A carrier's mass is the harmonic mean over directions.", "The distance to the next band is the least at one k-point, among the states within 0.1 eV of the edge.", "The moments are held in their order, which a real crystal may have lost at 300 K. Another order, even of nearly the same energy, can halve or double a heavy mass.", "Values are capped at 50 mₑ. A heavier mass is only rough, and the interpolation's noise can make it far too light.", "Coordinates of k are in the reciprocal axes of the conventional cell.", "The remaining notes are on the crystal's structure and ground state.", "r²SCAN can choose the wrong magnetic order, or give one to a crystal that really has none."], "caution": "Some of these results are doubtful; see the notes after them.", "structure": {"cell": {"a": 3.815, "b": 15.954, "c": 16.955}, "sites": [["Y", "4a", 0, 0.0788, 0], ["Y", "4a", 0, 0.0792, 0.3333], ["Y", "4a", 0, 0.2321, 0.5031], ["Y", "4a", 0, 0.2357, 0.8299], ["Mn", "4a", 0, 0.3632, 0.6657], ["Mn", "4a", 0, 0.4145, 0.1919], ["O", "4a", 0, 0.2109, 0.96], ["O", "4a", 0, 0.2105, 0.372], ["O", "4a", 0, 0.3691, 0.7832], ["O", "4a", 0, 0.3685, 0.548], ["Se", "4a", 0, 0.012, 0.1644], ["Se", "4a", 0, 0.2632, 0.1635], ["Se", "4a", 0, 0.4189, 0.3435], ["Se", "4a", 0, 0.4237, 0.9811]], "relaxed_in": "r²SCAN", "starting_structure": "a guess, made by putting other elements into another crystal's structure, and relaxing or resizing it with learned potentials"}, "values": {"electron_mass_mₑ": 3.8, "electron_masses_by_direction_mₑ": {"along a": 2.4, "along b": 2.9, "along c": 38}, "electron_density_of_states_mass_mₑ": 5.6, "effective_density_of_conduction_states_at_300_K_per_cm3": 3.3e+20, "conduction_bottom_at": "Γ", "distance_to_the_next_conduction_band_of_its_spin_eV": 0.26, "hole_mass_mₑ": 3.8, "hole_masses_by_direction_mₑ": {"along a": 2.6, "along b": 2.6, "along c": "over 50"}, "hole_density_of_states_mass_mₑ": 5.0, "effective_density_of_valence_states_at_300_K_per_cm3": 2.8e+20, "valence_top_at": "near k = (0.11, 1, 0)", "distance_to_the_next_valence_band_of_its_spin_eV": 0.32}, "ground_state": {"method": "r²SCAN", "program": "dft", "energy_above_hull_meV_per_atom": 58, "magnetic_order": "antiferromagnetic"}, "notes_on_the_results": {"notes": ["Holes, whose edge lies at a point near k = (0.11, 1, 0): 2.57 mₑ along a, 2.65 along b and 81 along c, with a harmonic mean of 3.85. Their density-of-states mass, with all bands and valleys, is 4.96 mₑ. At the edge's own wavevector, the next band of its spin lies 0.66 eV lower. Among the states within 0.1 eV of the edge, that vertical distance falls to about 0.32 eV.", "HSE06 puts the conduction bottom at zone-boundary point k = (0.5, 0.5, 0), so the electrons' masses may differ from these.", "HSE06 puts the valence top at Γ, so the holes' masses may differ from these.", "The remaining notes are on the crystal's structure and ground state.", "Another structure of this formula, one built by analogy with a form of Ce₂MnO₂Se₂, in space group P-4m2, lies 40 meV per atom below the crystal.", "Without a U, the gap in r²SCAN of a compound with moments on an open d shell can be several times too narrow."], "on_the_method": {"known_error": "We have no test on magnets or on bands as narrow as its electrons' and holes', whose masses depend strongly on the functional, and whose real carriers often hop as small polarons."}}, "run_times": {"this_property": ["r²SCAN single point with band energies, 5 runs (28 atoms, 80 k-points, spin-polarised): from 98 s (bands at 176 k-points) to 9.7 min (bands at 320 k-points) on 16 vCPUs, summing to 31 min.", "BoltzTraP2, band interpolation and Boltzmann transport (28 atoms, 10 bands, 482 irreducible k-points): 10 s on 4 vCPUs (AMD EPYC).", "Together these used 8.2 vCPU-hours."]}}